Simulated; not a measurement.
{"reaction": "Ni(acac)2 + BH3 → NiH(acac) + BH2OC(CH3)(CHC(CH3)(O))", "what": "Exchange of ligands in the gas: acac on Ni changes places with H on the B of BH3.", "abbreviations": {"acac": "acetylacetonate, C5H7O2"}, "about": "One reaction of two uncharged molecules in the gas. The first is a precursor for atomic layer or chemical vapour deposition, a fragment of one or the product of its earlier exchanges, and the other a co-reactant, etchant, by-product or radical that it may meet. Such reactions run where doses overlap, and are only analogues of those on a surface. The reaction was listed by rule, so the same pair may react faster in another way, and its molecules may never have been made. Each is taken as a monomer, though some, such as BH3 and many of Al's, dimerise. Formulas show which atoms are joined, and no multiple bonds.", "method": {"program": "PySCF 2.15.1, in Gaussian basis sets with density fitting. Elements beyond Kr have scalar-relativistic core potentials, and lighter ones no relativity.", "search": "The learned potential OrbMol-v2 searched each molecule's shapes, conformers and spins. It sought the path from random guesses with the bonds half made, and by drawing the free molecules together, and followed each saddle down on both sides. Isomers of one complex are taken to interconvert freely.", "structures": "The lowest few forms of each molecule and the lowest path's saddles were relaxed in ωB97X-D3(BJ), in def2-TZVP with def2-SVP on C and H. So were that path's intermediates, and the reactants' complex and the deepest one where the potential binds them by over 34 kJ/mol, in one whole spin. That functional also gave the harmonic vibrations (by finite differences), the dipoles, the Mayer bond orders and the Hirshfeld charges, whose free atoms are spherical, spin-restricted Hartree–Fock ones.", "energies": "Single points on those structures in def2-TZVPD, with no counterpoise correction. ωB97M-V is the main method, and each molecule has the spin that is lowest in it. Open shells are unrestricted, and so is a singlet saddle, pair's complex or molecule with a partly filled d shell, where ωB97X-D3(BJ) finds that lower. Those states were tested for stability only in that functional, from which the others start. The d⁰ molecules of Cr, Ru and Os were tested too, unless a doubt says otherwise, but are taken as open shells only where all four functionals prefer that by 8 kJ/mol or more, since exact exchange favours it. Other singlet molecules are restricted and untested. r²SCAN has no exact exchange, and usually puts barriers too low. Spin–orbit coupling is left out, but for the levels of free O, OH and halogen atoms, which are from separate first-order PBE0 runs in our DFT code.", "thermal_terms": "Ideal gases at 1 bar, of rigid rotors with unscaled harmonic vibrations, each in one conformer. The entropy of modes under about 100 cm⁻¹ is damped by Grimme's formula. All the methods share these terms.", "rates": "Transition-state theory from the free reactants over each saddle, with Eckart's tunnelling. That is in series with their meeting, as hard spheres 5 Å across, and with the products' parting, by detailed balance with such a meeting (or for a single product, with its falling apart at kT/h). They're forward rates, in the limit of high pressure, with any complex in a steady state. An error of 10 kJ/mol changes one eightfold at 300 °C. The shared entropies' error can be tenfold too, and isn't in the spread."}, "known_errors": ["Against measurements on small molecules, ωB97M-V missed three of our five marks. Its reaction enthalpies are off by 7 kJ/mol on average (8%) in 27 cases with no transition metal, which passed, and by 20 (24%) in 14 with one, which missed. Its 16 rates of abstraction are off threefold on average, which passed. Its 12 other rates are off twentyfold, and their changes between like cases by 106%, which missed. The worst are its only two of transition metals: Ti(NMe2)4 with NH3 is ten million times too slow, for no known reason, and Fe(CO)4 with H2, which changes spin, 20,000 times too fast. Its 20 activation energies are off by 7 kJ/mol (42%), which missed. In that order CCSD(T), which lacks that Ti case, is off by 6%, 16%, elevenfold, eightfold and 21%. Four more cases have no calculated rate. Nearly all the rates are of silanes and germanes, and none is of Mo, W, Ru, Rh or Ir, nor of an exchange between centres, a silylation, an addition to an oxo or a transfer of O.", "In 47 random cases with a rate, most of them small, a separate search from other random starts gave one over ten times higher in 1 (2%), by 300,000 times, and over ten times lower in 2.", "DFT refines only the potential's lowest saddle for a stage, unless that fails. "], "molecules": {"Ni(acac)2": {"spin": "triplet", "other_spins_over_it_kJ_mol": {"singlet": {"ωB97M-V": 2.5, "PW6B95-D3(BJ)": -3.7, "PBE0-D3(BJ)": 3.9, "r²SCAN-D4": -16.6}}, "reacting_bonds": ["Ni–O 1.93 Å, order 0.53; summed over that group's 2 donor atoms, 1.03"], "charges_e": ["Ni +0.42"], "dipole_D": 0.79, "symmetry_number": 2}, "BH3": {"spin": "singlet", "reacting_bonds": ["B–H 1.20 Å, order 0.98"], "charges_e": ["B +0.18"], "dipole_D": 0.0, "symmetry_number": 6}, "NiH(acac)": {"spin": "triplet", "other_spins_over_it_kJ_mol": {"singlet, as one determinant that mixes spins (⟨S²⟩ is 0.60 in ωB97M-V), so the pure spin's gap can be twice this": {"ωB97M-V": 28.2, "PW6B95-D3(BJ)": 25.4, "PBE0-D3(BJ)": 30.5, "r²SCAN-D4": 25.6}}, "reacting_bonds": ["Ni–H 1.53 Å, order 0.98"], "charges_e": ["Ni +0.32"], "dipole_D": 3.61, "symmetry_number": 1}, "BH2OC(CH3)(CHC(CH3)(O))": {"spin": "singlet", "reacting_bonds": ["B–O 1.53 Å, order 0.79; summed over that group's 2 donor atoms, 1.58"], "charges_e": ["B +0.06"], "dipole_D": 5.1, "symmetry_number": 1}}, "reaction_enthalpy_at_298_K_kJ_mol": {"ωB97M-V": -7.0, "PW6B95-D3(BJ)": -11.1, "PBE0-D3(BJ)": -12.9, "r²SCAN-D4": -6.0, "range": "6.9 kJ/mol, 75% of their mean size", "signs": "agree"}, "of_which_zero_point_kJ_mol": 9.4, "reaction_entropy_at_298_K_J_mol_K": 23.0, "ωB97M-V_reaction_free_energy_at_1_bar_kJ_mol": {"100 °C": -16.4, "200 °C": -19.8, "300 °C": -23.3, "400 °C": -26.9}, "paths": [{"whole_spin": "triplet", "tries": 200, "path": "The lowest found. A lower one may exist.", "stages": [{"no_barrier": "On the potential the free reactants can fall together into an intermediate with both the old and the new bonds with no barrier. ωB97X-D3(BJ) single points at 24 places on that approach, from -5 to -100 kJ/mol over those molecules in their lowest spins, show none over 4 kJ/mol, though one between two of them wouldn't show, and that functional and basis tend to bind more than ωB97M-V does."}, {"saddle_between": "an intermediate with both the old and the new bonds and the products' complex, by descents on the potential, whose saddle is like this one", "imaginary_mode_cm-1": "469i", "enthalpy_over_the_free_reactants_at_298_K_kJ_mol": {"ωB97M-V": 28.1, "PW6B95-D3(BJ)": 24.8, "PBE0-D3(BJ)": 24.4, "r²SCAN-D4": 22.9, "range": "5.2 kJ/mol, 21% of their mean size", "signs": "agree"}, "of_which_zero_point_kJ_mol": 8.1, "entropy_at_298_K_J_mol_K": -149.4, "parting": ["Ni–O 2.13 Å, order 0.20", "B–H 1.94 Å, order 0.26"], "forming": ["Ni–H 1.57 Å, order 0.72", "B–O 1.46 Å, order 0.79; summed over that group's 2 donor atoms, 1.04"], "other_bonds_between_the_two": ["Ni–B 2.43 Å, order 0.22"], "charge_on_the_first_reactants_atoms_e": 0.14, "spin_on_them": 1.83, "structure_Å": "Ni 0.00 0.00 0.00; C 0.00 -4.18 -0.54; H 0.81 -4.45 0.15; H 0.42 -4.17 -1.56; H -0.80 -4.94 -0.49; C -0.50 -2.79 -0.20; O 0.39 -1.88 -0.25; C -1.85 -2.61 0.15; H -2.49 -3.49 0.15; C -2.42 -1.39 0.55; C -3.86 -1.35 0.98; H -3.92 -0.96 2.01; H -4.35 -2.33 0.93; H -4.40 -0.64 0.33; O -1.80 -0.27 0.60; C 3.40 -1.04 0.03; H 2.95 -1.58 0.87; H 4.47 -1.30 -0.05; H 2.87 -1.37 -0.87; C 3.21 0.43 0.22; O 1.93 0.80 0.41; C 4.22 1.34 0.26; H 5.24 0.99 0.13; C 3.99 2.74 0.63; C 5.21 3.58 0.92; H 5.85 3.62 0.02; H 4.91 4.59 1.21; H 5.80 3.12 1.73; O 2.86 3.23 0.72; B 1.39 1.98 -0.26; H 0.18 0.87 -1.29; H 1.85 2.34 -1.30; H 0.46 2.48 0.31"}], "lowest_complexes_found": [{"what": "the reactants' complex", "enthalpy_over_the_free_reactants_at_298_K_kJ_mol": {"ωB97M-V": -100.0, "PW6B95-D3(BJ)": -96.4, "PBE0-D3(BJ)": -103.9, "r²SCAN-D4": -99.4, "range": "7.5 kJ/mol, 8% of their mean size", "signs": "agree"}, "entropy_at_298_K_J_mol_K": -160.9, "parting": ["Ni–O 2.02 Å, order 0.39; summed over that group's 2 donor atoms, 0.78", "B–H 1.26 Å, order 0.72"], "forming": ["Ni–H 1.80 Å, order 0.29", "B–O 2.97 Å, order 0.00"], "other_bonds_between_the_two": ["Ni–B 2.78 Å, order 0.16", "C–B 1.71 Å, order 0.72"], "charge_on_the_first_reactants_atoms_e": 0.33, "spin_on_them": 1.95}, {"what": "an intermediate with both the old and the new bonds", "enthalpy_over_the_free_reactants_at_298_K_kJ_mol": {"ωB97M-V": -99.2, "PW6B95-D3(BJ)": -103.2, "PBE0-D3(BJ)": -105.4, "r²SCAN-D4": -106.6, "range": "7.4 kJ/mol, 7% of their mean size", "signs": "agree"}, "entropy_at_298_K_J_mol_K": -150.2, "parting": ["Ni–O 1.97 Å, order 0.28; summed over that group's 2 donor atoms, 0.69", "B–H 1.27 Å, order 0.77"], "forming": ["Ni–H 1.95 Å, order 0.24", "B–O 1.57 Å, order 0.54"], "other_bonds_between_the_two": ["Ni–B 2.52 Å, order 0.16"], "charge_on_the_first_reactants_atoms_e": 0.27, "spin_on_them": 1.95}]}], "rates": {"°C": [100, 200, 300, 400], "log10_rate_constant_cm3_per_molecule_and_s": {"ωB97M-V": [-18.1, -17.2, -16.5, -16.0], "PW6B95-D3(BJ)": [-17.7, -16.8, -16.2, -15.8], "PBE0-D3(BJ)": [-17.6, -16.8, -16.2, -15.8], "r²SCAN-D4": [-17.4, -16.6, -16.1, -15.6], "range": [0.7, 0.6, 0.4, 0.4]}, "ωB97M-V_log10_chance_per_collision": [-8.9, -8.0, -7.4, -7.0], "ωB97M-V_limited_at_300_°C_by": "a saddle", "ωB97M-V_tunnelling_factor_at_the_highest_saddle": [1.2, 1.1, 1.1, 1.0]}, "doubts": ["Some of these results are doubtful; see the notes after them."], "notes_on_the_results": {"doubts": ["Ni(acac)2 is lower as a singlet in PW6B95-D3(BJ) (4 kJ/mol) and r²SCAN-D4 (17 kJ/mol), but every method's values are for the triplet."]}, "run_times": ["search over shapes, conformers and spins, with the learned potential OrbMol-v2 (29 atoms): 203 s on 16 vCPUs (AMD EPYC).", "ωB97X-D3(BJ) relaxations and vibrations, and single points in four functionals, in PySCF (29 atoms): 9,470 s on 16 vCPUs (AMD EPYC).", "search over shapes, conformers and spins, with the learned potential OrbMol-v2, 3 runs (4 to 17 atoms): 12 to 90 s each on 4 vCPUs (AMD EPYC, Intel Xeon).", "ωB97X-D3(BJ) relaxations and vibrations, and single points in four functionals, in PySCF (4 atoms): 14 s on 4 vCPUs (AMD EPYC).", "ωB97X-D3(BJ) relaxations and vibrations, and single points in four functionals, in PySCF, 2 runs (16 to 17 atoms): 438 to 4,792 s each on 8 vCPUs (AMD EPYC, Intel Xeon).", "search for a reaction's path, with the learned potential OrbMol-v2, 2 runs (33 atoms): 893 to 1,637 s each on 16 vCPUs (AMD EPYC, Intel Xeon).", "ωB97X-D3(BJ) single points along a path, in PySCF (33 atoms): 7,889 s on 16 vCPUs (AMD EPYC).", "ωB97X-D3(BJ) saddle search and vibrations, and single points in four functionals, in PySCF (33 atoms): 15,060 s on 16 vCPUs (AMD EPYC).", "ωB97X-D3(BJ) relaxation of a complex, its vibrations, and single points in four functionals, in PySCF, 2 runs (33 atoms): 11,355 to 13,683 s each on 16 vCPUs (AMD EPYC)."]}